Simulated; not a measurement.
{"title": "Ordered monolayers of R–SH (R = octyl) on bare Co(0001)", "method": "Plane-wave PAW DFT in VASP 6.6.1, at 0 K with no vibrations. rev-vdW-DF2 relaxed the structures, and r²SCAN+rVV10, optB88-vdW and BEEF-vdW are single points on those. The three vdW-DFs use VASP's recommended PAW datasets at 500 eV, and r²SCAN+rVV10 harder ones at 600 eV. The single points have real-space projectors, a dipole correction and on a metal a finer mesh of k-points than the relaxations. Smearing is Gaussian, of 0.15 eV on a metal and otherwise 0.03, and energies are extrapolated to none. At each density, rigid molecules with extended chains were packed from random starts, the learned potential PET-MAD-S with D3 relaxed and varied the best of those, and DFT relaxed the lowest few. The free molecule is the lowest of up to four conformers, with its chain extended. The face is a ferromagnet, with collinear spins.", "known_errors": "This kind of calculation missed our marks against measured monolayers, each of which was compared at its measured density, or else at the one with the lowest energy per molecule. For 33 layers the change of work function was off by 0.5 to 0.6 eV (69 to 87%, by the functional), mostly too negative, which is about as poor as guessing one value. Only 8 of those were measured from a clean face, and there rev-vdW-DF2 was off by 0.4 eV (56%). The tilts of 22 were off by 23° (109%), mostly too large. The thicknesses of 13 were off by 18%, and the densities of 18 by 19%, both mostly too small. The energies are unchecked. A second, harder search of 55 random layers found a packing over 0.1 eV lower for 3 of them, by up to 0.3 eV (16%). It moved their changes of work function, which depend strongly on the packing, by about 0.14 eV (12%) on average, and by up to 1.6 eV. Finer k-points moved 16 layers' energies by at most 0.02 eV (0.3% on average). The layer is a perfect crystal with at most three molecules in its cell, on a flat face. So small a cell can space the heads unevenly, which overstates a layer's crowding. A real layer has disordered chains, domains and pinholes, and may rebuild the face, as thiolates do on Cu, Ag and Au by binding adatoms. The search started from the stated form of the head, with acidic protons free to move, so another form may be lower. No barrier to forming the layer, or to its falling apart, was calculated. The energies leave out the entropy that a gas loses on binding, and any solvent, so they don't by themselves say which density forms. ", "face": {"name": "bare Co(0001)", "made": "The slab was cut from the bulk crystal, with 4 atomic layers. The lowest 2 are held at the bulk's places. It keeps the lattice constants of r²SCAN+rVV10, and was relaxed again in each layer's own cell."}, "molecule": {"formula": "C₈H₁₈S", "smiles": "SCCCCCCCC", "R": "octyl"}, "equation": "R–SH → RS* + ½ H₂", "notation": "* marks what is on the face, and a negative energy is downhill from the clean face and the gas. A tilt is from the face's normal, and the thickness runs from the clean face's highest atom to each molecule's highest, both other than H, and is averaged over the cell's molecules. The change of work function is that of the vacuum level over the face, against that under the slab. The change of moment is the whole cell's spin less the clean slab's, and is uncertain by about 0.2 μB, a third of a thiolate's.", "layers": [{"molecules_per_nm²": 5.44, "area_per_molecule_Å²": 18.4, "molecules_in_the_cell": 2, "k_points": "5×10, and 4×7 in r²SCAN+rVV10", "energy_of_the_equation_per_molecule_eV": {"rev-vdW-DF2": -2.33, "r²SCAN+rVV10": -2.35, "optB88-vdW": -2.55, "BEEF-vdW": -1.68}, "energy_per_area_in_rev-vdW-DF2_eV_per_nm²": -12.7, "change_of_work_function_eV": {"rev-vdW-DF2": -1.73, "r²SCAN+rVV10": -1.75, "optB88-vdW": -1.68, "BEEF-vdW": -1.52}, "change_of_moment_per_molecule_μB": {"rev-vdW-DF2": -0.5, "r²SCAN+rVV10": 0.0, "optB88-vdW": -0.5, "BEEF-vdW": -0.4}, "work_function_of_the_clean_slab_eV": {"rev-vdW-DF2": 5.23, "r²SCAN+rVV10": 5.13, "optB88-vdW": 5.23, "BEEF-vdW": 5.14}, "tilt_of_each_tail_degrees": [24, 22], "thickness_Å": 11.3, "gauche_bonds_within_the_cell's_tails": 0, "each_molecule's_bonds_to_the_face_Å": ["S–Co 2.21, S–Co 2.26, S–Co 2.47", "S–Co 2.20, S–Co 2.23, S–Co 2.56"], "packings_relaxed_with_the_potential": 80, "DFT's_other_packings_above_it_eV_per_molecule": [0.05, 0.07]}, {"molecules_per_nm²": 4.76, "area_per_molecule_Å²": 21.0, "molecules_in_the_cell": 1, "k_points": "10×10, and 7×7 in r²SCAN+rVV10", "energy_of_the_equation_per_molecule_eV": {"rev-vdW-DF2": -2.31, "r²SCAN+rVV10": -2.3, "optB88-vdW": -2.52, "BEEF-vdW": -1.65}, "energy_per_area_in_rev-vdW-DF2_eV_per_nm²": -11.0, "change_of_work_function_eV": {"rev-vdW-DF2": -1.89, "r²SCAN+rVV10": -1.96, "optB88-vdW": -1.84, "BEEF-vdW": -1.71}, "change_of_moment_per_molecule_μB": {"rev-vdW-DF2": -0.6, "r²SCAN+rVV10": 0.0, "optB88-vdW": -0.7, "BEEF-vdW": -0.5}, "work_function_of_the_clean_slab_eV": {"rev-vdW-DF2": 5.22, "r²SCAN+rVV10": 5.12, "optB88-vdW": 5.24, "BEEF-vdW": 5.14}, "tilt_of_each_tail_degrees": [38], "thickness_Å": 10.1, "gauche_bonds_within_the_cell's_tails": 0, "each_molecule's_bonds_to_the_face_Å": ["S–Co 2.19, S–Co 2.20, S–Co 2.40"], "packings_relaxed_with_the_potential": 58, "DFT's_other_packings_above_it_eV_per_molecule": [0.02, 0.03]}, {"molecules_per_nm²": 3.81, "area_per_molecule_Å²": 26.3, "molecules_in_the_cell": 1, "k_points": "7×10, and 5×7 in r²SCAN+rVV10", "energy_of_the_equation_per_molecule_eV": {"rev-vdW-DF2": -2.32, "r²SCAN+rVV10": -2.31, "optB88-vdW": -2.49, "BEEF-vdW": -1.73}, "energy_per_area_in_rev-vdW-DF2_eV_per_nm²": -8.8, "change_of_work_function_eV": {"rev-vdW-DF2": -1.91, "r²SCAN+rVV10": -2.02, "optB88-vdW": -1.86, "BEEF-vdW": -1.74}, "change_of_moment_per_molecule_μB": {"rev-vdW-DF2": -0.6, "r²SCAN+rVV10": 0.1, "optB88-vdW": -0.6, "BEEF-vdW": -0.5}, "work_function_of_the_clean_slab_eV": {"rev-vdW-DF2": 5.22, "r²SCAN+rVV10": 5.11, "optB88-vdW": 5.23, "BEEF-vdW": 5.14}, "tilt_of_each_tail_degrees": [48], "thickness_Å": 8.8, "gauche_bonds_within_the_cell's_tails": 0, "each_molecule's_bonds_to_the_face_Å": ["S–Co 2.19, S–Co 2.22, S–Co 2.24"], "packings_relaxed_with_the_potential": 58, "DFT's_other_packings_above_it_eV_per_molecule": [0.0, 0.01]}], "between_the_densities": {"molecules_per_nm²_with_the_lowest_energy_per_molecule": {"rev-vdW-DF2": 5.44, "r²SCAN+rVV10": 5.44, "optB88-vdW": 5.44, "BEEF-vdW": 3.81}, "one_density_is_within_0.05_eV_of_the_lowest_in_every_method": false, "energy_of_each_added_molecule_eV": {"from 3.81 to 4.76 per nm²": {"rev-vdW-DF2": -2.3, "r²SCAN+rVV10": -2.3, "optB88-vdW": -2.6, "BEEF-vdW": -1.4}, "from 4.76 to 5.44 per nm²": {"rev-vdW-DF2": -2.5, "r²SCAN+rVV10": -2.7, "optB88-vdW": -2.8, "BEEF-vdW": -1.8}}, "note": "An added molecule's energy is a small difference between two layers, which magnifies their errors several times."}, "structure_of_one_layer": {"molecules_per_nm²": 4.76, "cell_Å": [[2.463, 4.267, 0.0], [-4.927, 0.0, 0.0], [0.0, 0.0, 36.0]], "atoms_Å": ["Co -2.46 1.42 1.00 held", "Co -1.23 0.71 3.00 held", "Co -2.47 1.43 5.04", "Co -1.23 0.71 6.93", "Co 0.00 1.42 1.00 held", "Co -3.69 0.71 3.00 held", "Co 0.01 1.42 5.03", "Co -3.71 0.70 7.00", "Co -1.23 3.56 1.00 held", "Co 0.00 2.84 3.00 held", "Co -1.23 3.56 5.02", "Co -0.02 2.86 6.96", "Co 1.23 3.56 1.00 held", "Co -2.46 2.84 3.00 held", "Co 1.24 3.55 5.03", "Co -2.44 2.85 7.01", "S -3.54 2.06 8.73", "C -2.65 1.34 10.21", "C -1.78 2.37 10.89", "C -1.21 1.84 12.21", "C -0.27 2.82 12.91", "C 0.23 2.31 14.26", "C 1.18 3.27 14.98", "C 1.64 2.75 16.34", "C 2.57 3.72 17.07", "H -2.06 0.48 9.84", "H -3.45 0.97 10.87", "H -2.37 3.29 11.09", "H -0.96 2.67 10.21", "H -0.67 0.89 12.03", "H -2.04 1.59 12.90", "H -0.79 3.78 13.06", "H 0.59 3.04 12.25", "H -0.64 2.10 14.92", "H 0.73 1.33 14.12", "H 2.06 3.46 14.34", "H 0.68 4.25 15.11", "H 2.15 1.78 16.21", "H 0.76 2.54 16.97", "H 2.07 4.68 17.26", "H 2.90 3.32 18.04", "H 3.47 3.94 16.47"]}, "run_times": ["rev-vdW-DF2 relaxation of a molecule in VASP, with the learned potential PET-MAD-S choosing the steps, 2 runs (27 atoms): 268 to 273 s each on 32 vCPUs (AMD EPYC).", "single points of a molecule in VASP, in rev-vdW-DF2, optB88-vdW, BEEF-vdW (27 atoms): 271 s on 32 vCPUs (AMD EPYC).", "single points of a molecule in VASP, in r²SCAN+rVV10 (27 atoms): 659 s on 32 vCPUs (AMD EPYC).", "rev-vdW-DF2 relaxation of a molecule in VASP, with the learned potential PET-MAD-S choosing the steps (2 atoms): 160 s on 8 vCPUs (AMD EPYC).", "single points of a molecule in VASP, in rev-vdW-DF2, optB88-vdW, BEEF-vdW (2 atoms): 206 s on 8 vCPUs (AMD EPYC).", "single points of a molecule in VASP, in r²SCAN+rVV10 (2 atoms): 183 s on 8 vCPUs (AMD EPYC).", "search over packings with the learned potential PET-MAD-S and D3 (80 atoms): 382 s on 32 vCPUs (AMD EPYC).", "rev-vdW-DF2 relaxation in VASP, with the learned potential PET-MAD-S choosing the steps, 4 runs (80 atoms): 6,118 to 36,736 s each on 32 vCPUs (AMD EPYC).", "rev-vdW-DF2 relaxation in VASP, with the learned potential PET-MAD-S choosing the steps, 14 runs (16 to 46 atoms): 1,591 to 28,114 s each on 16 vCPUs (AMD EPYC).", "single points in VASP, in rev-vdW-DF2, optB88-vdW, BEEF-vdW, with spin, 8 runs (16 to 80 atoms): 1,405 to 7,425 s each on 32 vCPUs (AMD EPYC, Intel Xeon).", "single points in VASP, in r²SCAN+rVV10, with spin, 6 runs (16 to 80 atoms): 3,121 to 12,504 s each on 32 vCPUs (AMD EPYC).", "search over packings with the learned potential PET-MAD-S and D3, 2 runs (42 to 46 atoms): 185 to 192 s each on 16 vCPUs (AMD EPYC)."]}